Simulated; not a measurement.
{"reaction": "Mo(N(CH3)2)4 + SiH2Cl2 → Mo(N(CH3)2)3(SiHCl2) + HN(CH3)2", "what": "Silylation in the gas: the SiHCl2 of SiH2Cl2 takes the place of N(CH3)2 on Mo, and that leaves with its H.", "about": "One reaction of two uncharged molecules in the gas. The first is a precursor for atomic layer or chemical vapour deposition, a fragment of one or the product of its earlier exchanges, and the other a co-reactant, etchant, by-product or radical that it may meet. Such reactions run where doses overlap, and are only analogues of those on a surface. The reaction was listed by rule, so the same pair may react faster in another way, and its molecules may never have been made. Each is taken as a monomer, though some, such as BH3 and many of Al's, dimerise. Formulas show which atoms are joined, and no multiple bonds.", "method": {"program": "PySCF 2.15.1, in Gaussian basis sets with density fitting. Elements beyond Kr have scalar-relativistic core potentials, and lighter ones no relativity.", "search": "The learned potential OrbMol-v2 searched each molecule's shapes, conformers and spins. It sought the path from random guesses with the bonds half made, and by drawing the free molecules together, and followed each saddle down on both sides. Isomers of one complex are taken to interconvert freely.", "structures": "The lowest few forms of each molecule and the lowest path's saddles were relaxed in ωB97X-D3(BJ), in def2-TZVP with def2-SVP on C and H. So were that path's intermediates, and the reactants' complex and the deepest one where the potential binds them by over 34 kJ/mol, in one whole spin. That functional also gave the harmonic vibrations (by finite differences), the dipoles, the Mayer bond orders and the Hirshfeld charges, whose free atoms are spherical, spin-restricted Hartree–Fock ones.", "energies": "Single points on those structures in def2-TZVPD, with no counterpoise correction. ωB97M-V is the main method, and each molecule has the spin that is lowest in it. Open shells are unrestricted, and so is a singlet saddle, pair's complex or molecule with a partly filled d shell, where ωB97X-D3(BJ) finds that lower. Those states were tested for stability only in that functional, from which the others start. The d⁰ molecules of Cr, Ru and Os were tested too, unless a doubt says otherwise, but are taken as open shells only where all four functionals prefer that by 8 kJ/mol or more, since exact exchange favours it. Other singlet molecules are restricted and untested. r²SCAN has no exact exchange, and usually puts barriers too low. Spin–orbit coupling is left out, but for the levels of free O, OH and halogen atoms, which are from separate first-order PBE0 runs in our DFT code.", "thermal_terms": "Ideal gases at 1 bar, of rigid rotors with unscaled harmonic vibrations, each in one conformer. The entropy of modes under about 100 cm⁻¹ is damped by Grimme's formula. All the methods share these terms.", "rates": "Transition-state theory from the free reactants over each saddle, with Eckart's tunnelling. That is in series with their meeting, as hard spheres 5 Å across, and with the products' parting, by detailed balance with such a meeting (or for a single product, with its falling apart at kT/h). They're forward rates, in the limit of high pressure, with any complex in a steady state. An error of 10 kJ/mol changes one eightfold at 300 °C. The shared entropies' error can be tenfold too, and isn't in the spread."}, "known_errors": ["Against measurements on small molecules, ωB97M-V missed three of our five marks. Its reaction enthalpies are off by 7 kJ/mol on average (8%) in 27 cases with no transition metal, which passed, and by 20 (24%) in 14 with one, which missed. Its 16 rates of abstraction are off threefold on average, which passed. Its 12 other rates are off twentyfold, and their changes between like cases by 106%, which missed. The worst are its only two of transition metals: Ti(NMe2)4 with NH3 is ten million times too slow, for no known reason, and Fe(CO)4 with H2, which changes spin, 20,000 times too fast. Its 20 activation energies are off by 7 kJ/mol (42%), which missed. In that order CCSD(T), which lacks that Ti case, is off by 6%, 16%, elevenfold, eightfold and 21%. Four more cases have no calculated rate. Nearly all the rates are of silanes and germanes, and none is of Mo, W, Ru, Rh or Ir, nor of an exchange between centres, a silylation, an addition to an oxo or a transfer of O.", "In 47 random cases with a rate, most of them small, a separate search from other random starts gave one over ten times higher in 1 (2%), by 300,000 times, and over ten times lower in 2.", "DFT refines only the potential's lowest saddle for a stage, unless that fails. "], "molecules": {"Mo(N(CH3)2)4": {"spin": "singlet", "reacting_bonds": ["Mo–N 1.93 Å, order 0.96"], "charges_e": ["Mo +0.64"], "dipole_D": 0.0, "symmetry_number": 4}, "SiH2Cl2": {"spin": "singlet", "reacting_bonds": ["H–Si 1.47 Å, order 0.94"], "dipole_D": 1.23, "symmetry_number": 2}, "Mo(N(CH3)2)3(SiHCl2)": {"spin": "singlet", "other_spins_over_it_kJ_mol": {"triplet": {"ωB97M-V": 5.2, "PW6B95-D3(BJ)": 12.0, "PBE0-D3(BJ)": 3.3, "r²SCAN-D4": 2.6}}, "reacting_bonds": ["Mo–Si 2.44 Å, order 1.04"], "charges_e": ["Mo +0.51"], "dipole_D": 5.89, "symmetry_number": 1}, "HN(CH3)2": {"spin": "singlet", "reacting_bonds": ["H–N 1.01 Å, order 0.98"], "dipole_D": 1.07, "symmetry_number": 1}}, "reaction_enthalpy_at_298_K_kJ_mol": {"ωB97M-V": 27.5, "PW6B95-D3(BJ)": 15.6, "PBE0-D3(BJ)": 12.2, "r²SCAN-D4": 17.0, "range": "15.3 kJ/mol, 85% of their mean size", "signs": "agree"}, "of_which_zero_point_kJ_mol": 8.3, "reaction_entropy_at_298_K_J_mol_K": 25.9, "ωB97M-V_reaction_free_energy_at_1_bar_kJ_mol": {"100 °C": 18.4, "200 °C": 16.6, "300 °C": 14.9, "400 °C": 13.4}, "paths": [{"whole_spin": "singlet", "tries": 272, "path": "The lowest found. A lower one may exist.", "stages": [{"saddle_between": "the reactants' complex and an intermediate that of the reacting bonds has only the old Mo–N and the new H–N, by descents on the potential, whose saddle is like this one", "imaginary_mode_cm-1": "691i", "enthalpy_over_the_free_reactants_at_298_K_kJ_mol": {"ωB97M-V": 81.3, "PW6B95-D3(BJ)": 76.9, "PBE0-D3(BJ)": 59.7, "r²SCAN-D4": 67.8, "range": "21.6 kJ/mol, 30% of their mean size", "signs": "agree"}, "of_which_zero_point_kJ_mol": -1.9, "entropy_at_298_K_J_mol_K": -154.4, "parting": ["Mo–N 2.05 Å, order 0.64", "H–Si 1.92 Å, order 0.75"], "forming": ["Mo–Si 4.40 Å, order 0.03", "H–N 1.25 Å, order 0.37"], "charge_on_the_first_reactants_atoms_e": 0.39, "structure_Å": "Mo 0.00 0.00 0.00; C -0.09 -1.70 -2.46; H 0.98 -1.44 -2.47; H -0.44 -1.77 -3.50; H -0.22 -2.69 -1.98; N -0.85 -0.67 -1.74; C -2.28 -1.00 -1.65; H -2.72 -1.05 -2.66; H -2.43 -1.97 -1.15; H -2.80 -0.21 -1.09; C 2.20 1.34 -1.38; H 3.07 0.92 -1.90; H 2.45 2.38 -1.08; H 1.37 1.39 -2.10; N 1.83 0.52 -0.24; C 2.82 0.53 0.83; H 2.46 -0.07 1.68; H 3.02 1.56 1.18; H 3.77 0.10 0.48; C 0.90 -2.57 1.17; H 0.48 -3.54 0.83; H 1.74 -2.31 0.51; H 1.29 -2.72 2.19; N -0.10 -1.52 1.14; C -1.27 -1.82 1.95; H -1.00 -1.91 3.02; H -2.01 -1.01 1.86; H -1.74 -2.77 1.65; C -1.24 2.61 -0.13; H -0.65 3.52 0.10; H -2.31 2.87 -0.08; H -1.03 2.35 -1.18; N -0.91 1.50 0.75; C -0.94 1.85 2.16; H -0.27 2.70 2.39; H -0.62 0.99 2.77; H -1.96 2.13 2.47; Cl -0.01 3.31 -3.80; Si -1.23 1.59 -3.91; H -0.85 0.28 -2.55; H -1.33 1.41 -5.40; Cl -3.17 2.33 -3.46"}, {"saddle_between": "an intermediate that of the reacting bonds has only the old Mo–N and the new H–N and the products' complex, by descents in DFT", "imaginary_mode_cm-1": "45i", "enthalpy_over_the_free_reactants_at_298_K_kJ_mol": {"ωB97M-V": 92.6, "PW6B95-D3(BJ)": 85.4, "PBE0-D3(BJ)": 82.1, "r²SCAN-D4": 97.1, "range": "15.0 kJ/mol, 17% of their mean size", "signs": "agree"}, "of_which_zero_point_kJ_mol": 14.1, "entropy_at_298_K_J_mol_K": -171.2, "parting": ["Mo–N 2.15 Å, order 0.51", "H–Si 2.26 Å, order 0.44"], "forming": ["Mo–Si 3.91 Å, order 0.10", "H–N 1.07 Å, order 0.74"], "charge_on_the_first_reactants_atoms_e": 0.51, "structure_Å": "Mo 0.00 0.00 0.00; C 1.33 -2.21 1.43; H 0.64 -2.92 1.93; H 2.32 -2.31 1.91; H 1.42 -2.51 0.38; N 0.83 -0.84 1.52; C 0.71 -0.41 2.90; H 1.69 -0.40 3.41; H 0.05 -1.08 3.48; H 0.29 0.60 2.96; C 0.91 -0.22 -2.75; H -0.18 -0.07 -2.85; H 1.40 0.60 -3.31; H 1.18 -1.18 -3.22; N 1.29 -0.21 -1.35; C 2.74 -0.28 -1.14; H 3.24 0.58 -1.61; H 3.15 -1.20 -1.60; H 2.97 -0.29 -0.07; C 1.38 2.60 0.94; H 1.60 2.17 1.93; H 2.17 2.30 0.24; H 1.37 3.70 1.02; N 0.08 2.11 0.44; C -1.06 2.56 1.24; H -1.03 3.66 1.37; H -1.07 2.09 2.23; H -1.99 2.30 0.70; C -2.58 -0.76 0.95; H -2.82 -1.73 1.41; H -3.52 -0.27 0.62; H -2.14 -0.12 1.74; N -1.66 -0.90 -0.16; C -2.09 -1.82 -1.19; H -2.27 -2.83 -0.77; H -3.02 -1.47 -1.67; H -1.32 -1.90 -1.98; Cl -0.11 2.84 -4.35; Si -1.19 2.76 -2.50; H -0.10 2.49 -0.54; H -2.12 3.92 -2.76; Cl -2.62 1.18 -2.89"}], "lowest_complexes_found": [{"what": "the reactants' complex", "enthalpy_over_the_free_reactants_at_298_K_kJ_mol": {"ωB97M-V": -24.2, "PW6B95-D3(BJ)": -29.4, "PBE0-D3(BJ)": -17.8, "r²SCAN-D4": -13.5, "range": "15.9 kJ/mol, 75% of their mean size", "signs": "agree"}, "entropy_at_298_K_J_mol_K": -203.4, "parting": ["Mo–N 2.13 Å, order 0.53", "H–Si 1.48 Å, order 0.93"], "forming": ["Mo–Si 3.20 Å, order 0.06", "H–N 2.42 Å, order 0.00"], "other_bonds_between_the_two": ["Mo–Cl 2.70 Å, order 0.39", "N–Si 1.97 Å, order 0.62"], "charge_on_the_first_reactants_atoms_e": 0.22}, {"what": "the products' complex", "enthalpy_over_the_free_reactants_at_298_K_kJ_mol": {"ωB97M-V": -18.4, "PW6B95-D3(BJ)": -27.5, "PBE0-D3(BJ)": -23.7, "r²SCAN-D4": -18.2, "range": "9.3 kJ/mol, 42% of their mean size", "signs": "agree"}, "entropy_at_298_K_J_mol_K": -186.4, "parting": ["Mo–N 2.40 Å, order 0.34", "H–Si 2.98 Å, order 0.00"], "forming": ["Mo–Si 2.44 Å, order 1.05", "H–N 1.01 Å, order 0.93"], "charge_on_the_first_reactants_atoms_e": 0.18}, {"what": "an intermediate that of the reacting bonds has only the old Mo–N and the new H–N", "enthalpy_over_the_free_reactants_at_298_K_kJ_mol": {"ωB97M-V": 64.7, "PW6B95-D3(BJ)": 59.3, "PBE0-D3(BJ)": 71.1, "r²SCAN-D4": 86.6, "range": "27.3 kJ/mol, 39% of their mean size", "signs": "agree"}, "entropy_at_298_K_J_mol_K": -163.9, "parting": ["Mo–N 2.21 Å, order 0.47", "H–Si 2.74 Å, order 0.00"], "forming": ["Mo–Si 3.82 Å, order 0.09", "H–N 1.02 Å, order 0.90"], "other_bonds_between_the_two": ["Mo–Cl 2.71 Å, order 0.47"], "charge_on_the_first_reactants_atoms_e": 0.4}]}], "rates": {"°C": [100, 200, 300, 400], "log10_rate_constant_cm3_per_molecule_and_s": {"ωB97M-V": [-28.4, -25.5, -23.7, -22.3], "PW6B95-D3(BJ)": [-27.4, -24.8, -23.0, -21.8], "PBE0-D3(BJ)": [-26.9, -24.4, -22.7, -21.5], "r²SCAN-D4": [-29.0, -26.0, -24.1, -22.7], "range": [2.1, 1.6, 1.4, 1.2]}, "ωB97M-V_log10_chance_per_collision": [-18.8, -16.0, -14.2, -12.9], "ωB97M-V_limited_at_300_°C_by": "a saddle"}, "doubts": ["Some of these results are doubtful; see the notes after them."], "notes_on_the_results": {"doubts": ["On the potential the singlet saddle's descent towards the reactants stops in a strained form, about 77 kJ/mol over them. The way between the two wasn't sought, so the barrier may be higher."]}, "run_times": ["search over shapes, conformers and spins, with the learned potential OrbMol-v2, 2 runs (32 to 37 atoms): 236 to 298 s each on 16 vCPUs (AMD EPYC).", "ωB97X-D3(BJ) relaxations and vibrations, and single points in four functionals, in PySCF (37 atoms): 9,004 s on 16 vCPUs (AMD EPYC).", "search over shapes, conformers and spins, with the learned potential OrbMol-v2, 2 runs (5 to 10 atoms): 13 to 25 s each on 4 vCPUs (AMD EPYC, Intel Xeon).", "ωB97X-D3(BJ) relaxations and vibrations, and single points in four functionals, in PySCF, 2 runs (5 to 10 atoms): 66 to 95 s each on 4 vCPUs (AMD EPYC).", "ωB97X-D3(BJ) relaxations and vibrations, and single points in four functionals, in PySCF (32 atoms): 6,733 s on 32 vCPUs (AMD EPYC).", "search for a reaction's path, with the learned potential OrbMol-v2, 2 runs (42 atoms): 4,418 to 4,939 s each on 16 vCPUs (AMD EPYC).", "ωB97X-D3(BJ) saddle search and vibrations, and single points in four functionals, in PySCF, 2 runs (42 atoms): 15,492 to 57,055 s each on 32 vCPUs (AMD EPYC, Intel Xeon).", "ωB97X-D3(BJ) relaxation of a complex, its vibrations, and single points in four functionals, in PySCF, 3 runs (42 atoms): 15,154 to 26,492 s each on 32 vCPUs (AMD EPYC, Intel Xeon)."]}